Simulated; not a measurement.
{"material": "P2₁3 CoSi(110) on Fd-3m Ca₂Ta₂O₇(110)", "family": "metals on semiconductors and insulators", "design": {"substrate": "Ca2Ta2O7", "film": "CoSi", "fit": 1}, "method": "One abrupt interface between two stoichiometric slabs in vacuum, at 0 K, with the film strained to the substrate. Indices are on the axes of each space group's standard setting. Each crystal was relaxed beforehand in r²SCAN+rVV10 in VASP. The learned potential PET-MAD ranked its faces and endings, and with D3 chose the arrangement, and but for magnetic metals and some other magnets set the film's thinning and inner displacements and each slab's far face, which DFT holds as they are. r²SCAN+rVV10 in our DFT code (PAW, 480 eV, dipole correction) relaxed up to 6 Å on each side of the interface, and the same atoms of each slab alone, for up to three pairs of endings. The values are those of the pair with the highest work of separation less the cost of its two cuts, which is the potential's less what the bare slabs gain in DFT. Band edges are those of the unstrained bulk crystals in HSE06, plus any spin–orbit shift from r²SCAN in VASP, lined up by the atoms' potentials in each slab's middle, and followed to the interface along any field there.", "check_against_measurements": {"summary": "The barriers were compared with published measurements on 249 pairs, whatever face was measured and with a pair's two barriers related by its measured gap, and were 0.45 eV off for electrons and 0.53 for holes (root mean square), with the largest misses on wide gaps. Their differences between two substrates under one metal beat predicting none, though for electrons only narrowly without the gaps of over 5 eV, but those between two metals on one substrate didn't: they were 0.44 eV off against 0.38, though 70% of those measured at 0.2 eV or more had the right sign. The works were compared with those of 62 pairs, mostly from liquid drops on ceramics or glass and then raised by 28% (the median by which the solid metals' calculated surface energies exceed their liquids' measured surface tensions), and were 0.76 J/m² too high on average, most of all on nitrides, SiC and diamond, and their differences were worse than predicting none (1.04 against 0.54 J/m²). The dipole is unchecked. Where two metals' barriers were calculated to differ by 0.65 eV or more, the measured difference was typically a third of that, so a ranking of metals is the calculation's, and may not hold in real contacts. The 25 electron barriers that were calculated at 0.6 eV or less, with 1.5 eV or more for holes, were 0.5 eV too low on average. About a fifth of the library was added after this comparison: most of its magnets, ordered alloys and semimetals, every crystal of over 24 atoms, and those with Pr, Nd or a noble gas. Eleven electron barriers with those metals, seven of them Cr's, were then 0.77 eV off, or 0.43 without Cr on BN, which was 2.2 eV too low. Three more were stopped unfinished.", "properties": {"electron barrier": {"bar": "missed, with an error in a change of substrate of 0.63 eV, against a bar of 0.40 and 1.31 for predicting no change", "least_change_taken_as_resolved": "0.65 eV"}, "hole barrier": {"bar": "missed, with an error in a change of substrate of 0.80 eV, against a bar of 0.40 and 1.71 for predicting no change", "least_change_taken_as_resolved": "0.8 eV"}}, "failed": {"a barrier's change between two metals on one substrate": "an error of 0.44 eV, against a bar of 0.40 and 0.38 for predicting no change", "work of separation": "an error in a change of 1.04 J/m², against a bar of 0.45 and 0.54 for predicting no change"}}, "known_limit": "Against measurements of liquid metals on crystals with a gap, this method's works of separation did worse than predicting no change. They are those of ideal, clean faces, and can be many times the measured ones, above all on diamond, SiC and nitrides. Our DFT code often warns that a k-mesh, which is shifted off Γ, lacks the crystal's symmetry. For 107 bulk crystals with that warning, the HSE06 gaps were within 0.1 eV of VASP's. Its effect on the slabs is untested.", "warnings": ["Nothing tests how far the two crystals would react in time, or whether this interface could be grown. Other faces, endings or oxygen contents can give very different values."], "caution": "Some of these results are doubtful; see the notes after them.", "substrate": {"formula": "Ca2Ta2O7", "space_group": "Fd-3m", "lattice_lengths_A": [10.412, 10.412, 10.412], "face": "(110)", "cells_in_the_ending": 1, "outer_planes_before_relaxing": "O₂, CaTa at 0.4 Å, O₂ at 0.8 Å, Ca₂Ta₂O₆ at 2.3 Å (the cut goes through a plane of O₄, and leaves it partly filled, with O₂)", "on_the_relaxed_bare_face": "each element's outermost atom lies at a depth of 0.0 Å for O, 0.5 Å for Ca and 0.5 Å for Ta", "hse06_gap_eV": 3.71, "r2scan_rvv10_gap_without_spin_orbit_coupling_eV": 2.78, "spin_orbit_coupling_included": true, "bare_ionisation_energy_eV": 6.14, "bare_electron_affinity_eV": 2.43}, "film": {"formula": "CoSi", "space_group": "P2_13", "lattice_lengths_A": [4.376, 4.376, 4.376], "face": "(110)", "cells_in_the_ending": 1, "outer_planes_before_relaxing": "Si, CoSi at 0.6 Å, Co₂ at 1.4 Å, CoSi at 2.1 Å", "on_the_relaxed_bare_face": "each element's outermost atom lies at a depth of 0.0 Å for Si and 0.6 Å for Co", "note": "The lattice lengths are the unstrained crystal's, and the bare levels the strained film's.", "bare_work_function_eV": 5.02}, "fit": "3 cells of CoSi(110) on 1 of Ca₂Ta₂O₇(110), with [1-11] along [1-10], in 76.7 Å² and 206 atoms; the film is strained by −2.9% and −2.9% in the plane and +2.5% along its normal", "values": {"electron_barrier_eV": 1.52, "hole_barrier_eV": 2.2, "work_of_separation_J_per_m2": 0.88, "shortest_distance_across_A": 1.68, "interface_dipole_eV": 1.07}, "standard_errors": {}, "definitions": {"electron_barrier_eV": "The substrate's conduction edge less the Fermi level.", "hole_barrier_eV": "The Fermi level less the substrate's valence edge.", "work_of_separation_J_per_m2": "The energy to part the interface into two relaxed slabs, with the film still strained.", "shortest_distance_across_A": "The shortest distance between an atom of the substrate and one of the film.", "interface_dipole_eV": "How far joining raises the film's levels against the substrate's, from where a common vacuum level puts them."}, "search": ["the learned potential PET-MAD, with D3's dispersion, relaxed 32 placings, and has a work of separation of 0.93 J/m² for this one", "Ca₂Ta₂O₇ ends, before relaxing and in one cell of its face, in O₂, CaTa at 0.4 Å, O₂ at 0.8 Å, Ca₂Ta₂O₆ at 2.3 Å (the cut goes through a plane of O₄, and leaves it partly filled, with O₂)", "CoSi ends, before relaxing and in one cell of its face, in Si, CoSi at 0.6 Å, Co₂ at 1.4 Å, CoSi at 2.1 Å", "CoSi is chiral, and the search may have laid it in either hand"], "other_endings": [], "bonding": "shortest distance across 1.68 Å (Si–O, the film's atom first); contacts within 1.17 times their covalent radii and 0.7 Å of both atoms' shortest: Si–O 2.6 per nm² at 1.68–1.71 Å, Co–Ta 1.3 per nm² at 2.58 Å, Si–Ca 1.3 per nm² at 3.04 Å, Si–Ta 1.3 per nm² at 3.09 Å, Co–Ca 1.3 per nm² at 3.52 Å", "structure": {"cell_A": [[7.362, 0.0, 0.0], [0.0, 10.412, 0.0], [0.0, 0.0, 46.08]], "symbols": "O O Ca Ta O O Ca Ca Ta Ta O O O O O O O O O O Ca Ca Ta Ta O O O O Ca Ca Ta Ta O O O O O O O O O O Ca Ca Ta Ta O O O O Ca Ca Ta Ta O O O O O O O O O O Ca Ca Ta Ta O O O O Ca Ca Ta Ta O O O O O O O O O O Ca Ca Ta Ta O O O O Ca Ca Ta Ta O O O O O O O O Ca Ta O O Si Co Si Co Co Co Si Si Si Co Si Co Co Co Si Si Si Co Si Co Co Co Si Si Si Co Si Co Co Co Si Si Si Co Si Co Co Co Si Si Si Co Si Co Co Co Si Si Si Co Si Co Co Co Si Si Si Co Si Co Co Co Si Si Si Co Si Co Co Co Si Si Si Co Si Co Co Co Si Si Si Co Si Co Co Co Si Si Si Co Si Co Co Co Si Si", "substrate_atoms": 110, "positions_from_the_learned_potential_A": [[5.86, 2.85, 6.67], [1.5, 2.85, 6.66], [3.67, 3.96, 7.17], [7.36, 3.8, 7.16], [1.37, 5.4, 7.42], [6.0, 5.41, 7.42], [1.88, 1.3, 8.78], [5.48, 1.3, 8.79], [1.76, 6.42, 8.97], [5.6, 6.42, 8.97], [3.68, 2.78, 8.93], [7.36, 0.31, 9.11], [0.0, 7.27, 8.89], [3.68, 6.17, 8.58], [7.36, 3.28, 8.96], [3.68, 10.11, 8.92], [1.47, 5.22, 10.36], [2.26, 7.92, 10.13], [5.11, 7.92, 10.13], [5.89, 5.22, 10.36], [0.0, 9.18, 10.67], [3.68, 3.78, 10.89], [7.36, 3.82, 10.83], [3.68, 9.24, 10.54], [5.91, 2.67, 11.18], [5.1, 0.05, 11.2], [2.25, 0.04, 11.2], [1.45, 2.67, 11.18], [5.52, 6.51, 12.59], [1.84, 6.51, 12.59], [5.52, 1.3, 12.59], [1.84, 1.3, 12.59], [0.0, 7.81, 12.59], [3.68, 5.21, 12.59], [3.68, 2.01, 12.59], [0.0, 0.59, 12.59], [3.68, 8.4, 12.59], [0.0, 4.61, 12.59], [5.1, 0.0, 14.01], [5.94, 2.6, 14.01], [1.42, 2.6, 14.01], [2.26, 0.0, 14.01], [3.68, 3.9, 14.43], [0.0, 9.11, 14.43], [3.68, 9.11, 14.43], [0.0, 3.9, 14.43], [2.26, 7.81, 14.85], [1.42, 5.21, 14.85], [5.94, 5.21, 14.85], [5.1, 7.81, 14.85], [1.84, 1.3, 16.27], [5.52, 1.3, 16.27], [1.84, 6.51, 16.27], [5.52, 6.51, 16.27], [3.68, 2.6, 16.27], [0.0, 0.0, 16.27], [0.0, 7.21, 16.27], [3.68, 5.8, 16.27], [0.0, 3.2, 16.27], [3.68, 9.82, 16.27], [1.42, 5.21, 17.69], [2.26, 7.81, 17.69], [5.1, 7.81, 17.69], [5.94, 5.21, 17.69], [0.0, 9.11, 18.11], [3.68, 3.9, 18.11], [0.0, 3.9, 18.11], [3.68, 9.11, 18.11], [5.94, 2.6, 18.54], [5.1, 0.0, 18.54], [2.26, 0.0, 18.54], [1.42, 2.6, 18.54], [5.48, 6.61, 19.84], [1.87, 6.6, 19.85], [5.52, 1.26, 19.91], [1.85, 1.27, 19.91], [7.36, 7.85, 19.99], [3.68, 5.26, 19.9], [3.68, 2.04, 19.93], [0.0, 0.63, 19.94], [3.68, 8.47, 19.97], [7.36, 4.62, 19.97], [5.12, 0.04, 21.35], [5.93, 2.62, 21.37], [1.45, 2.62, 21.38], [2.25, 0.05, 21.35], [3.69, 3.79, 21.57], [0.01, 9.21, 21.86], [3.67, 9.29, 22.01], [0.01, 3.78, 21.76], [2.24, 7.95, 22.39], [1.53, 5.24, 22.07], [5.84, 5.24, 22.11], [5.11, 7.93, 22.39], [1.88, 1.35, 23.66], [5.51, 1.33, 23.67], [1.78, 6.42, 23.45], [5.58, 6.44, 23.46], [3.71, 2.8, 23.54], [0.02, 0.3, 23.41], [7.35, 7.19, 23.69], [3.68, 6.21, 23.94], [7.35, 3.46, 23.65], [3.69, 10.12, 23.63], [1.41, 5.26, 24.93], [5.88, 5.26, 25.04], [3.72, 4.02, 25.25], [7.33, 4.07, 25.58], [5.96, 2.59, 25.82], [1.5, 2.7, 25.72], [3.98, 7.26, 39.42], [7.23, 1.73, 38.82], [6.44, 10.07, 38.89], [7.28, 8.1, 38.18], [4.76, 8.89, 37.99], [0.9, 10.29, 37.25], [5.6, 6.83, 37.44], [6.5, 1.28, 36.71], [6.47, 9.08, 36.35], [4.77, 0.02, 35.73], [4.04, 8.34, 35.77], [4.78, 6.32, 35.08], [7.23, 0.23, 34.82], [5.8, 8.55, 34.18], [0.67, 8.55, 34.16], [4.04, 9.95, 33.59], [4.04, 7.35, 33.2], [7.23, 1.75, 32.59], [6.49, 10.07, 32.61], [7.24, 8.06, 31.95], [4.77, 8.91, 31.72], [0.89, 10.3, 31.04], [5.56, 6.83, 31.02], [6.5, 1.29, 30.39], [6.51, 9.1, 30.04], [4.77, 10.39, 29.57], [4.01, 8.32, 29.32], [4.81, 6.32, 28.83], [7.1, 0.27, 28.49], [5.85, 8.52, 27.94], [0.69, 8.61, 27.87], [4.35, 10.12, 27.37], [6.44, 3.79, 39.42], [2.32, 8.67, 38.82], [1.54, 6.59, 38.89], [2.37, 4.63, 38.18], [7.22, 5.42, 37.99], [3.36, 6.82, 37.25], [0.69, 3.36, 37.44], [1.6, 8.22, 36.71], [1.57, 5.61, 36.35], [7.22, 6.96, 35.73], [6.5, 4.87, 35.77], [7.24, 2.85, 35.08], [2.32, 7.17, 34.82], [0.89, 5.08, 34.18], [3.12, 5.08, 34.16], [6.5, 6.48, 33.59], [6.5, 3.88, 33.2], [2.32, 8.69, 32.6], [1.58, 6.6, 32.62], [2.33, 4.58, 31.97], [7.22, 5.44, 31.71], [3.35, 6.83, 31.06], [0.66, 3.33, 31.02], [1.61, 8.25, 30.43], [1.58, 5.6, 30.08], [7.23, 6.95, 29.53], [6.46, 4.83, 29.39], [7.25, 2.84, 28.77], [2.25, 7.16, 28.61], [0.87, 5.01, 27.91], [3.1, 5.13, 27.99], [6.58, 6.47, 27.41], [1.53, 0.32, 39.42], [4.78, 5.2, 38.82], [3.99, 3.12, 38.89], [4.82, 1.16, 38.18], [2.31, 1.95, 37.99], [5.81, 3.35, 37.25], [3.15, 10.3, 37.44], [4.05, 4.75, 36.71], [4.02, 2.14, 36.35], [2.32, 3.49, 35.73], [1.59, 1.4, 35.77], [2.33, 9.79, 35.08], [4.77, 3.7, 34.82], [3.35, 1.61, 34.18], [5.57, 1.61, 34.16], [1.59, 3.01, 33.59], [1.59, 0.41, 33.2], [4.78, 5.22, 32.61], [4.04, 3.12, 32.62], [4.79, 1.1, 31.97], [2.31, 1.97, 31.71], [5.81, 3.35, 31.06], [3.11, 10.28, 31.01], [4.05, 4.76, 30.46], [4.06, 2.13, 30.09], [2.31, 3.47, 29.54], [1.54, 1.34, 29.33], [2.37, 9.8, 28.76], [4.7, 3.71, 28.62], [3.47, 1.64, 28.03], [5.68, 1.96, 27.39], [1.67, 2.88, 27.38]], "relaxed_positions_A": [[5.86, 2.85, 6.67], [1.5, 2.85, 6.66], [3.67, 3.96, 7.17], [7.36, 3.8, 7.16], [1.37, 5.4, 7.42], [6.0, 5.41, 7.42], [1.88, 1.3, 8.78], [5.48, 1.3, 8.79], [1.76, 6.42, 8.97], [5.6, 6.42, 8.97], [3.68, 2.78, 8.93], [7.36, 0.31, 9.11], [0.0, 7.27, 8.89], [3.68, 6.17, 8.58], [7.36, 3.28, 8.96], [3.68, 10.11, 8.92], [1.47, 5.22, 10.36], [2.26, 7.92, 10.13], [5.11, 7.92, 10.13], [5.89, 5.22, 10.36], [0.0, 9.18, 10.67], [3.68, 3.78, 10.89], [7.36, 3.82, 10.83], [3.68, 9.24, 10.54], [5.91, 2.67, 11.18], [5.1, 0.05, 11.2], [2.25, 0.04, 11.2], [1.45, 2.67, 11.18], [5.52, 6.51, 12.59], [1.84, 6.51, 12.59], [5.52, 1.3, 12.59], [1.84, 1.3, 12.59], [0.0, 7.81, 12.59], [3.68, 5.21, 12.59], [3.68, 2.01, 12.59], [0.0, 0.59, 12.59], [3.68, 8.4, 12.59], [0.0, 4.61, 12.59], [5.1, 0.0, 14.01], [5.94, 2.6, 14.01], [1.42, 2.6, 14.01], [2.26, 0.0, 14.01], [3.68, 3.9, 14.43], [0.0, 9.11, 14.43], [3.68, 9.11, 14.43], [0.0, 3.9, 14.43], [2.26, 7.81, 14.85], [1.42, 5.21, 14.85], [5.94, 5.21, 14.85], [5.1, 7.81, 14.85], [1.84, 1.3, 16.27], [5.52, 1.3, 16.27], [1.84, 6.51, 16.27], [5.52, 6.51, 16.27], [3.68, 2.6, 16.27], [0.0, 0.0, 16.27], [0.0, 7.21, 16.27], [3.68, 5.8, 16.27], [0.0, 3.2, 16.27], [3.68, 9.82, 16.27], [1.42, 5.21, 17.69], [2.26, 7.81, 17.69], [5.1, 7.81, 17.69], [5.94, 5.21, 17.69], [0.0, 9.11, 18.11], [3.68, 3.9, 18.11], [0.0, 3.9, 18.11], [3.68, 9.11, 18.11], [5.94, 2.6, 18.54], [5.1, 0.0, 18.54], [2.26, 0.0, 18.54], [1.42, 2.6, 18.54], [5.49, 6.6, 19.88], [1.88, 6.61, 19.88], [5.52, 1.26, 19.92], [1.85, 1.27, 19.92], [7.36, 7.84, 19.97], [3.69, 5.25, 19.91], [3.68, 2.03, 19.93], [0.0, 0.62, 19.93], [3.69, 8.46, 19.95], [7.36, 4.61, 19.96], [5.12, 0.03, 21.34], [5.93, 2.62, 21.37], [1.45, 2.62, 21.37], [2.26, 0.04, 21.34], [3.69, 3.79, 21.58], [0.01, 9.2, 21.86], [3.68, 9.27, 22.01], [0.01, 3.78, 21.77], [2.24, 7.93, 22.33], [1.52, 5.24, 22.09], [5.86, 5.25, 22.13], [5.12, 7.91, 22.36], [1.88, 1.32, 23.7], [5.52, 1.32, 23.69], [1.79, 6.43, 23.46], [5.59, 6.45, 23.48], [3.71, 2.79, 23.54], [0.02, 0.3, 23.39], [7.37, 7.2, 23.69], [3.69, 6.19, 23.92], [7.35, 3.44, 23.64], [3.69, 10.1, 23.63], [1.42, 5.24, 24.91], [5.89, 5.24, 25.02], [3.75, 4.02, 25.24], [7.36, 4.07, 25.62], [5.92, 2.61, 25.83], [1.45, 2.64, 25.71], [3.97, 7.24, 39.48], [7.21, 1.71, 38.88], [6.43, 10.05, 38.95], [7.26, 8.08, 38.24], [4.75, 8.87, 38.04], [0.89, 10.27, 37.31], [5.58, 6.81, 37.5], [6.49, 1.26, 36.77], [6.46, 9.06, 36.41], [4.75, -0.0, 35.79], [4.03, 8.32, 35.83], [4.76, 6.3, 35.14], [7.21, 0.21, 34.88], [5.78, 8.53, 34.24], [0.65, 8.53, 34.22], [4.03, 9.93, 33.65], [4.03, 7.33, 33.26], [7.21, 1.73, 32.62], [6.47, 10.04, 32.65], [7.23, 8.04, 32.0], [4.74, 8.89, 31.75], [0.87, 10.27, 31.07], [5.55, 6.81, 31.05], [6.48, 1.26, 30.42], [6.5, 9.08, 30.07], [4.76, 10.36, 29.58], [3.98, 8.29, 29.38], [4.79, 6.32, 28.82], [7.03, 0.28, 28.45], [5.84, 8.51, 27.98], [0.68, 8.61, 27.85], [4.39, 10.12, 27.36], [6.42, 3.77, 39.48], [2.31, 8.65, 38.88], [1.52, 6.57, 38.95], [2.35, 4.61, 38.24], [7.2, 5.4, 38.04], [3.34, 6.8, 37.31], [0.68, 3.34, 37.5], [1.58, 8.2, 36.77], [1.55, 5.59, 36.41], [7.21, 6.94, 35.79], [6.48, 4.85, 35.83], [7.22, 2.83, 35.14], [2.3, 7.15, 34.88], [0.88, 5.06, 34.24], [3.1, 5.06, 34.22], [6.48, 6.46, 33.65], [6.48, 3.86, 33.26], [2.3, 8.67, 32.62], [1.56, 6.57, 32.66], [2.31, 4.56, 32.01], [7.19, 5.42, 31.74], [3.33, 6.81, 31.08], [0.64, 3.32, 31.05], [1.58, 8.22, 30.45], [1.56, 5.58, 30.1], [7.21, 6.91, 29.53], [6.44, 4.8, 29.43], [7.22, 2.82, 28.78], [2.22, 7.14, 28.61], [0.84, 4.96, 27.89], [3.08, 5.12, 27.99], [6.58, 6.48, 27.39], [1.51, 0.3, 39.48], [4.76, 5.18, 38.88], [3.97, 3.1, 38.95], [4.8, 1.14, 38.24], [2.29, 1.93, 38.04], [5.79, 3.33, 37.31], [3.13, 10.28, 37.5], [4.03, 4.73, 36.77], [4.0, 2.12, 36.41], [2.3, 3.47, 35.79], [1.57, 1.38, 35.83], [2.31, 9.77, 35.14], [4.75, 3.68, 34.88], [3.33, 1.59, 34.24], [5.56, 1.59, 34.22], [1.57, 2.99, 33.65], [1.57, 0.39, 33.26], [4.76, 5.2, 32.63], [4.01, 3.1, 32.66], [4.77, 1.08, 32.01], [2.29, 1.95, 31.72], [5.78, 3.32, 31.09], [3.09, 10.26, 31.04], [4.03, 4.74, 30.49], [4.03, 2.1, 30.1], [2.26, 3.46, 29.51], [1.51, 1.31, 29.38], [2.36, 9.79, 28.75], [4.66, 3.69, 28.63], [3.44, 1.59, 28.04], [5.66, 1.95, 27.38], [1.67, 2.78, 27.37]], "largest_force_eV_per_A": 0.035}, "notes_on_the_results": {"warnings": ["Ca₂Ta₂O₇'s bare levels, and so the dipole, are those of its partly filled plane, and may be far from a real surface's. So may the line-up, where the crystals hardly bond."]}, "run_times": ["structure search with the learned potential PET-MAD and D3 (206 atoms): 412 s on 16 vCPUs (Intel Xeon).", "r²SCAN+rVV10 potentials and edges of a bulk crystal in our DFT code (22 atoms): 8 s on 16 vCPUs (AMD EPYC).", "HSE06 band edges of a bulk crystal in our DFT code (22 atoms): 15 s on 60 vCPUs (Intel Xeon).", "r²SCAN+rVV10 relaxation of a slab in our DFT code, 3 runs (96 to 206 atoms): 61 to 777 s each on 16 vCPUs (AMD EPYC, Intel Xeon).", "r²SCAN+rVV10 single point of a slab in our DFT code, 3 runs (96 to 206 atoms): 69 to 525 s each on 16 vCPUs (AMD EPYC)."]}